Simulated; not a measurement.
{"property": "ideal shear strength", "host": "VAl3", "host_structure": "D0₂₂", "load": "shear on (0 1 0) along [1 0 0]", "series": ["Ideal strengths of D0₂₂ VAl3", "The ideal strength of D0₂₂ crystals in shear on (0 1 0) along [1 0 0]"], "definition": "The crystal's (0 1 0) planes, whose normal is z, are sheared evenly towards [1 0 0], which is x, with its atoms and the other five stresses relaxed. The ideal strength is the first peak of the true stress against the engineering strain, along a path that keeps the cell's periodicity and the symmetry that the load leaves. It is an upper bound for a crystal with no defects, and real ones usually fail far below it.", "method": "r²SCAN, PBEsol and RPBE each relaxed the crystal and followed its own path, in VASP 6.6.1 (a patched build), in a cell of 4 atoms with 3,087 k-points and Methfessel–Paxton smearing of 0.2 eV. All values are from plane waves to 600 eV and the PAW datasets V_sv_GW and Al. Stresses were corrected for the basis's Pulay stress. An optimiser of ours relaxed whatever the load's symmetry leaves free, until what was left should change the stress by about 1% or 0.02 GPa, though a point, even the peak, can be some 6% high where the crystal is about to give way. The highest point was then nudged, within that symmetry, and relaxed again more tightly. A fall of under 2% or 0.12 GPa isn't counted as a peak. The peak is the highest calculated point, so its strain can be off by half a step, and its stress can be about 2% low. The runs had no spin, and at the highest stress a start from parallel moments found no lower state. r²SCAN's path was tested near its highest stress, and further back if it was unstable there. The test took the phonons by finite displacements (Phonopy), at the 8 wavevectors of a supercell of 32 atoms with 135 k-points, and long waves in every direction from the elastic constants under that stress. It misses instabilities at other wavevectors, and any that has healed by that strain. Wavevectors are in the conventional cell's reciprocal vectors. There is no spin–orbit coupling, zero-point motion or temperature.", "known_errors": "On the cases calculated so far, the main method missed its check against published measurements, most of them taken from abstracts or at second hand: a crystal's lowest limit in shear differed from the stress at an indenter's first pop-in by 38% (1.9 GPa) at the median of 22 crystals, and was the higher in 12, and the order was right in 83% of the pairs whose measurements differ by over 30%. In a sample of cases, a finer k-mesh with less smearing moved most peaks by under 1%, but several metals' by up to 7%. Where a curve pauses, the mesh can also decide whether that pause counts as the first peak, and so change the value severalfold. Single points in a second code, our DFT code, on the same structures gave most peak stresses within 2%, and all over 1 GPa within 6%. A metal's first slope is less certain than its peak. ", "peak_stress_GPa": {"r2SCAN": 25.1, "PBEsol": 23.5, "RPBE": 20.9}, "agreement": "The methods span 4.2 GPa, or 18% of their mean size.", "strain_at_the_peak_percent": {"r2SCAN": 24.5, "PBEsol": 24.5, "RPBE": 24.5}, "how_the_path_ends": {"r2SCAN, PBEsol and RPBE": "The stress passes through a smooth peak."}, "earlier_instability": "In r²SCAN no tested phonon or long wave is clearly unstable at a strain of 21.0%, where the stress is 97% of its highest.", "peak_stress_over_modulus_under_this_load_r2SCAN": 0.168, "unstrained_crystal": {"space_group": "I4/mmm (139)", "conventional_cell_to_which_the_indices_refer": {"r2SCAN": {"a_ang": 3.742, "c_ang": 8.234}, "PBEsol": {"a_ang": 3.74, "c_ang": 8.25}, "RPBE": {"a_ang": 3.794, "c_ang": 8.362}}, "modulus_under_this_load_from_the_elastic_constants_r2SCAN_GPa": 150, "the_same_from_a_parabola_through_the_path's_first_three_points_r2SCAN_GPa": 150, "structure_r2SCAN": {"cell_ang": [[-1.871, -4.117, 1.871], [1.871, -4.117, -1.871], [1.871, 4.117, 1.871]], "atoms_ang": ["V 0.000 0.000 0.000", "Al 0.000 -4.117 0.000", "Al 0.000 -2.059 1.871", "Al 1.871 -2.059 0.000"]}}, "path_r2SCAN": {"columns": ["strain_percent", "stress_GPa", "energy_meV_per_atom", "volume_change_percent", "strain_along_z_percent", "the_Al–Al_bond_that_stretches_most_ang"], "rows": ["0.0 | 0.0 | 0.0 | 0.0 | 0.0 | 2.646", "1.4 | 2.09 | 1.3 | 0.0 | 0.0 | 2.665", "3.5 | 5.19 | 8.2 | 0.2 | 0.2 | 2.695", "7.0 | 10.1 | 32.4 | 0.6 | 0.7 | 2.749", "10.5 | 14.7 | 71.6 | 1.3 | 1.6 | 2.808", "14.0 | 18.6 | 124.2 | 2.3 | 2.8 | 2.871", "17.5 | 21.9 | 188.2 | 3.5 | 4.3 | 2.937", "21.0 | 24.3 | 261.1 | 4.9 | 6.0 | 3.006", "24.5 | 25.1 | 340.8 | 6.3 | 8.3 | 3.077", "28.0 | 24.9 | 421.7 | 8.0 | 10.8 | 3.149", "31.5 | 23.2 | 502.6 | 9.6 | 14.0 | 3.221"]}, "tests_of_stability_r2SCAN": {"columns": ["strain_percent", "lowest_phonon", "stiffness_of_the_softest_long_wave_GPa"], "rows": ["21.0 | 2.27 THz at q = (0.5, 0.5, 0) | 25.8"]}, "path_PBEsol_strain_percent_and_stress_GPa": "0.0 0.0; 1.4 1.97; 3.5 4.9; 7.0 9.59; 10.5 13.9; 14.0 17.5; 17.5 20.6; 21.0 22.8; 24.5 23.5; 28.0 23.0", "path_RPBE_strain_percent_and_stress_GPa": "0.0 0.0; 1.4 1.77; 3.5 4.4; 7.0 8.6; 10.5 12.4; 14.0 15.7; 17.5 18.4; 21.0 20.4; 24.5 20.9; 28.0 20.5", "at_the_highest_stress_r2SCAN": {"space_group": "C2/m (12)", "stresses_xx_yy_zz_yz_xz_xy_GPa_tension_positive": [-0.04, 0.0, -0.01, 0.0, 25.1, 0.0], "bonds_in_the_cell_with_their_lengths_unstrained_and_here_ang": ["2 V–Al: 2.65 to 3.08", "2 Al–Al: 2.65 to 3.08", "4 V–Al: 2.78 to 2.94", "4 Al–Al: 2.78 to 2.88", "4 Al–Al: 2.78 to 2.79", "4 V–Al: 2.78 to 2.72", "2 V–Al: 2.65 to 2.46", "2 Al–Al: 2.65 to 2.46"], "structure": {"cell_ang": [[-1.397, -4.077, 2.026], [1.397, -4.077, -2.026], [2.314, 4.077, 2.026]], "atoms_ang": ["V 0.000 0.000 0.000", "Al 0.000 -4.077 0.000", "Al 0.458 -2.081 2.026", "Al 1.855 -1.995 0.000"]}}, "run_times": ["r²SCAN relaxation of the crystal, in VASP (4 atoms): 1,114 s on 16 vCPUs (AMD EPYC).", "r²SCAN relaxations along the path, in VASP, 3 runs (4 atoms): 1,174 to 1,355 s each on 16 vCPUs (AMD EPYC).", "r²SCAN single point at the peak, and a trial of moments, in VASP (4 atoms): 3,478 s on 16 vCPUs (AMD EPYC).", "r²SCAN phonons and stiffness of the unstrained crystal, in VASP (32 atoms): 4,543 s on 32 vCPUs (AMD EPYC).", "r²SCAN phonons and stiffness of the strained crystal, in VASP (32 atoms): 8,381 s on 32 vCPUs (AMD EPYC).", "PBEsol relaxation of the crystal, in VASP (4 atoms): 89 s on 16 vCPUs (AMD EPYC).", "PBEsol relaxations along the path, in VASP (4 atoms): 930 s on 16 vCPUs (AMD EPYC).", "RPBE relaxation of the crystal, in VASP (4 atoms): 99 s on 16 vCPUs (AMD EPYC).", "RPBE relaxations along the path, in VASP (4 atoms): 1,060 s on 16 vCPUs (Intel Xeon)."]}